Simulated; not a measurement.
{"formula": "Ba3Pt2InO9", "space_group": "P6_3/mmc", "property": "orbital make-up of the electronic states", "method": {"name": "r²SCAN, with Löwdin's projections of the states", "program": "our DFT code", "known_error": "In our tests on 61 crystals, our DFT code and VASP agreed within 0.05 eV on a centre and 1 point on a share nine times in ten, but another choice of orbitals often changes a share by 10 to 60% of itself, and typically moves a centre by 0.1 eV, or by 0.3 for an early metal's d and 0.7 for a metal's p."}, "notes": ["Our DFT code projects the states on free atoms' orbitals, made orthogonal by Löwdin's method, and our own script averages over energy, so counts and shares are approximate.", "A shell's centre is the mean energy of the middle 80% of its filled states, over all its element's atoms, and its marks are the means around their 10% and 90% points. Its count includes its share of the bonds, so a formally empty shell has one too.", "What a shell has below the lowest energy that is counted, as in the 2s bands of N, O and F, is left out, so its count can be short.", "Energies are from the Fermi level, and states are counted down to −12 eV, or −17 for Ba 5p and In 5s. A shell may have gaps between its marks, so its centre is a mean and needn't be a level. Weight in a distant band can pull a mark far out, and the centre too.", "Densities of states are of both spins, and are converged to about 5%, except beside narrow peaks and in dips. Those at the Fermi level are averaged over about 0.1 eV, so beside a steep edge they take in its tail.", "The rest of the states lies in shells that aren't named, such as most elements' outer s, or in no orbital, as between the atoms. Most metals' empty p shells aren't projected on, so their neighbours' counts and shares take in part of that weight.", "The empty d shell of Ba is projected on for the shares, and not for the counts.", "The d shell of Ba is wide enough to take in part of the neighbours' states, so its weight at the Fermi level can be too high.", "These states are calculated without spin–orbit coupling, which would split Ba 5p, In 5p and Pt 5d.", "The remaining notes are on the crystal's structure and ground state.", "Without a U, r²SCAN can turn an insulating oxide or halide with moments into a metal.", "r²SCAN can give a metal moments that are too large, or that the real one lacks, and can choose the wrong order."], "caution": "The crystal's structure or ground state is in some doubt; see the notes after the results.", "values": {"filled_shells": {"Ba 5p": {"electrons_per_atom": 5.9, "centre_eV": -11.41, "lower_mark_eV": -11.6, "upper_mark_eV": -10.7}, "Pt 5d": {"electrons_per_atom": 7.5, "centre_eV": -4.2, "lower_mark_eV": -6.7, "upper_mark_eV": -0.4}, "In 5s": {"electrons_per_atom": 0.4, "centre_eV": -6.8, "lower_mark_eV": -7.4, "upper_mark_eV": -3.9}, "In 5p": {"electrons_per_atom": 0.7, "centre_eV": -4.59, "lower_mark_eV": -8.5, "upper_mark_eV": -1.3}, "O 2p": {"electrons_per_atom": 5.1, "centre_eV": -2.88, "lower_mark_eV": -6.3, "upper_mark_eV": -0.7}}, "states_at_the_fermi_level_per_eV_per_atom": 0.52, "mean_states_per_eV_per_atom_in_ranges_from_the_fermi_level": {"−1.5 to 0 eV": 0.64, "−0.3 to 0 eV": 0.77, "0 to 0.3 eV": 0.23, "0 to 1.5 eV": 0.046}, "shares_at_the_fermi_level_percent": {"O 2p": 58, "Pt 5d": 37, "Ba 5d": 3, "the rest": 2}, "states_at_the_fermi_level_per_eV_per_atom_of_its_element": {"Ba 5d": 0.077, "Pt 5d": 1.41, "In 5s": 0.002, "In 5p": 0.013, "O 2p": 0.5}}, "structure": {"cell": {"a": 5.834, "c": 14.732}, "sites": [["Ba", "2b", 0, 0, 0.25], ["Ba", "4f", "1/3", "2/3", 0.0855], ["Pt", "4f", "1/3", "2/3", 0.6577], ["In", "2a", 0, 0, 0], ["O", "6h", 0.5176, 0.0352, 0.25], ["O", "12k", 0.1707, 0.3414, 0.5828]], "relaxed_in": "r²SCAN", "starting_structure": "a guess, made by putting other elements into another crystal's structure, and relaxing or resizing it with learned potentials"}, "ground_state": {"method": "r²SCAN", "program": "our DFT code", "energy_above_hull_meV_per_atom": 2, "magnetic_order": "ferromagnetic", "kind_of_order_is_decided_in_this_method": false}, "notes_on_the_results": {"notes": ["Within 1.5 eV of the Fermi level the density of states, per eV and atom and averaged over about 0.1 eV, is highest (0.82) at the lower end of that range. Within 1.5 eV of the Fermi level it is lowest (0.000) at +1.05 eV.", "The remaining notes are on the crystal's structure and ground state.", "The magnetic order is undecided, since the lowest states are too close to rank with confidence.", "The ground state's Fermi level lies about 0.3 eV below a gap of about 1.5 eV, with 2 holes between them for every 30 atoms."]}, "run_times": {"this_property": ["Our DFT code, r²SCAN single point with density of states, 2 runs (30 atoms, 147 k-points, 845-point k-mesh for the density of states, spin-polarised): 90 to 99 s each on 16 vCPUs (AMD EPYC).", "Of these, the runs added for the analysis of the shells (methods run: r²SCAN) used 26 vCPU-minutes.", "Of these, the runs added for the analysis of the Fermi level (methods run: r²SCAN) used 24 vCPU-minutes.", "A calculation may also rest on runs that weren't added for it."]}}